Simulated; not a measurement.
{"property": "how strain changes a point defect's energies", "host": "4H-SiC", "formula": "SiC", "defect": "Al on a site of C", "symbol": "Al_C", "method": "Plane-wave PAW DFT, in a supercell of 400 sites with one k-point at Γ, Gaussian smearing of 0.01 eV and no symmetry, at 0 K and without vibrations, dispersion or spin–orbit coupling. Each charge starts from its own lowest site, structure and spin, which a search of many sites, rebonded shapes and random moves had found in r²SCAN and HSE06, without strain. HSE06 relaxed the atoms to 0.005 eV/Å without strain, and to 0.01 at each strain of the series. DD-r²SCAN and r²SCAN each moved the atoms again, without strain. Each method has its own lattice and elastic constants, and its cutoff's middle is 390 eV in HSE06, 450 eV in DD-r²SCAN and 450 eV in r²SCAN. DD-r²SCAN is a dielectric-dependent global hybrid on r²SCAN, whose 15.1% of exact exchange is the inverse of r²SCAN's optical permittivity. G₀W₀ gives only the slope of the host's gap, on r²SCAN's orbitals and lattice and among 6×6×2 k-points. Each relaxed cell was searched for lower electronic states, with an open shell's net spin held. A strained one starts from the unstrained structure and magnetic order, so another form may come lower under strain. Dipoles come from the stress less the perfect supercell's, averaged over the defect's own symmetry. Charged formation energies have Kumagai and Oba's correction, with r²SCAN's static permittivity and its slope in the strain. Their dipoles take the band edge's own slope, in place of the program's estimated offset.", "known_error": "Against measurements, and as a share of their mean size, HSE06 missed the volumes of 12 dopants in Si, Ge, GaAs and diamond by 20% on average, the pressure shifts of 16 levels in Si, Ge, GaAs and InP by 19%, and the traceless dipoles of 6 defects in Si and diamond by 26%, with every clear sign right. Most of those levels' shifts are largely the band's own. No other host was checked, and so no oxide or nitride.", "definitions": "Strain and stress are positive in tension. The conventional cell's a lies along x and its b in the plane of x and y, and tensors are listed as xx, yy, zz, yz, xz and xy. The elastic dipole is minus the formation energy's slope in the strain, with the atoms' chemical potentials fixed. The relaxation volume is that energy's slope in the pressure, where 1 Å³ is 6.24 meV/GPa. It's the crystal's change of volume at a fixed number of sites. An atom's listed neighbours are only its nearest, and may leave out bonds that are over about a tenth longer. A charged defect's values depend on where its electrons go, and have the Fermi level tied to the valence band's top unless they name the conduction band. Where a strain splits either edge, dipoles and slopes take its mean, while the series takes the highest valence state and the lowest conduction one. Under biaxial strain the crystal is a film on the named plane with a free face, and under uniaxial stress a bar along the named direction with free sides, both by linear elasticity. Planes or directions that are alike in HSE06 are listed apart where another method tells them apart. They may be alike only by chance. Otherwise that method's state has less symmetry, or a slight distortion was averaged away in HSE06, and then which of them is singled out is arbitrary. Slopes are for the printed orientation under each equivalent plane or direction. The series takes at each sign the one that lowers the energy most, as if the defect could turn. Each charge is oriented and turned by itself, so the difference of two charges' printed slopes needn't be a level's. The values hold only for the printed form and its copies under the host's symmetry. Any form on an unlike site or along an unlike bond (basal instead of along c, or the reverse) wasn't strained, though it can lie close in energy and have slopes of the other sign.", "notes": ["At the charge +1: The search met a lower arrangement of the same atoms, as another defect or with the host rebuilt, so this one is only metastable.", "At the charge +1: Another spin lay close in the search, so the spin is uncertain.", "At the charge 0: The search met a lower arrangement of the same atoms, as another defect or with the host rebuilt, so this one is only metastable.", "At the charge -1: The search met a lower arrangement of the same atoms, as another defect or with the host rebuilt, so this one is only metastable.", "By the search it can also take the charge +2, +3, +4 and +5, at which it wasn't strained.", "At a uniaxial strain of -1% in HSE06, the charge 0 may have changed its form, as its energy is 18 meV lower than the stresses account for."], "host_crystal": {"space_group": "P6_3mc", "a_b_c_Å": {"HSE06": [3.073, 3.073, 10.056], "DD-r²SCAN": [3.069, 3.069, 10.048], "r²SCAN": [3.078, 3.078, 10.077]}, "volume_per_atom_Å3": {"HSE06": 10.28, "DD-r²SCAN": 10.25, "r²SCAN": 10.33}, "bulk_modulus_GPa": {"HSE06": 233, "DD-r²SCAN": 235, "r²SCAN": 227}, "elastic_constants_in_HSE06_GPa": {"C11": 528, "C12": 115, "C13": 58, "C33": 577, "C44": 171, "C66": 207}, "band_gap_eV": {"HSE06": 3.15, "DD-r²SCAN": 3.51, "r²SCAN": 2.61}, "gap_under_pressure_meV_per_GPa": {"HSE06": 2.4, "DD-r²SCAN": 3.0, "r²SCAN": 2.2, "G₀W₀": 4.4}, "dipole_to_add_per_unit_charge_for_the_conduction_band_in_HSE06_eV": [-2.6, -2.6, 6.7, 0.0, 0.0, 0.0]}, "states": [{"charge": 1, "net_spin_μB": 2, "structure_in_HSE06": {"point_group_within_0.04_Å": "3m", "in_words": "One Al has 4 Si at 2.20 to 2.26 Å, and lies on a site of C, which in the perfect crystal has 4 neighbours at a mean 1.88 Å. The host's other largest moves are Si by 0.37 Å, Si by 0.37 Å, Si by 0.37 Å and Si by 0.37 Å. The largest moments, in μB, are 0.41 on Al, 0.22 on Si, 0.22 on Si and 0.22 on Si.", "nearest_atoms_Å": ["Al 0.00 0.00 0.00", "Si 0.00 0.00 -2.20", "Si 1.82 -1.05 0.84", "Si -1.82 -1.05 0.84", "Si 0.00 2.10 0.84"]}, "Bader_charges_and_volumes_in_HSE06": "Al +1.86 e and 6.4 Å³; the perfect host's C -2.87 e and 16.3 Å³; the perfect host's Si +2.87 e and 4.3 Å³", "elastic_dipole_eV": {"HSE06": [21.4, 21.4, 30.0, 0.0, 0.0, 0.0], "DD-r²SCAN": [22.0, 22.0, 30.7, 0.0, 0.0, 0.0], "r²SCAN": [21.8, 21.8, 29.9, 0.0, 0.0, 0.0]}, "relaxation_volume_Å3": {"HSE06": 16.7, "DD-r²SCAN": 17.0, "r²SCAN": 17.3}, "relaxation_volume_with_the_Fermi_level_at_the_conduction_band_Å3": {"HSE06": 17.1, "DD-r²SCAN": 17.5, "r²SCAN": 17.7}, "slopes_of_the_formation_energy": {"meV_per_%_of_biaxial_strain": {"(0 0 1)": {"HSE06": -369, "DD-r²SCAN": -384, "r²SCAN": -384}}, "meV_per_%_of_strain_under_uniaxial_stress": {"[1 0 0], [1 1 0], [0 1 0]": {"HSE06": -146, "DD-r²SCAN": -153, "r²SCAN": -153}}}}, {"charge": 0, "net_spin_μB": 1, "structure_in_HSE06": {"point_group_within_0.04_Å": "m", "in_words": "One Al has 4 Si at 2.19 to 2.26 Å, and lies on a site of C, which in the perfect crystal has 4 neighbours at a mean 1.88 Å. The host's other largest moves are Si by 0.34 Å, Si by 0.33 Å, Si by 0.33 Å and Si by 0.33 Å. The largest moments, in μB, are 0.24 on Si and 0.21 on Al.", "nearest_atoms_Å": ["Al 0.00 0.00 0.00", "Si -1.81 -0.95 0.78", "Si 1.82 -0.95 0.78", "Si 0.00 0.04 -2.20", "Si 0.01 2.12 0.79"]}, "Bader_charges_and_volumes_in_HSE06": "Al +1.94 e and 5.7 Å³", "elastic_dipole_eV": {"HSE06": [28.7, 19.4, 31.2, -1.0, 0.0, 0.0], "DD-r²SCAN": [29.5, 19.9, 32.0, -0.9, 0.0, 0.0], "r²SCAN": [26.6, 21.5, 31.2, -0.2, -0.3, 4.5]}, "relaxation_volume_Å3": {"HSE06": 18.2, "DD-r²SCAN": 18.5, "r²SCAN": 18.7}, "slopes_of_the_formation_energy": {"meV_per_%_of_biaxial_strain": {"(0 0 1)": {"HSE06": -419, "DD-r²SCAN": -436, "r²SCAN": -426}}, "meV_per_%_of_strain_under_uniaxial_stress": {"[1 0 0]": {"HSE06": -222, "DD-r²SCAN": -231, "r²SCAN": -201}, "[1 1 0]": {"HSE06": -138, "DD-r²SCAN": -145, "r²SCAN": -201}, "[0 1 0]": {"HSE06": -138, "DD-r²SCAN": -145, "r²SCAN": -108}}}}, {"charge": -1, "net_spin_μB": 0, "structure_in_HSE06": {"point_group_within_0.1_Å": "3m", "in_words": "One Al has 4 Si at 2.17 to 2.18 Å, and lies on a site of C, which in the perfect crystal has 4 neighbours at a mean 1.88 Å.", "nearest_atoms_Å": ["Al 0.00 0.00 0.00", "Si 0.00 0.00 -2.17", "Si 0.00 2.05 0.74", "Si 1.77 -1.02 0.74", "Si -1.77 -1.02 0.74"]}, "Bader_charges_and_volumes_in_HSE06": "Al +2.02 e and 5.0 Å³", "elastic_dipole_eV": {"HSE06": [26.7, 26.7, 32.5, 0.0, 0.0, 0.0], "DD-r²SCAN": [27.4, 27.4, 33.2, 0.0, 0.0, 0.0], "r²SCAN": [26.5, 26.5, 32.2, 0.0, 0.0, 0.0]}, "relaxation_volume_Å3": {"HSE06": 19.7, "DD-r²SCAN": 20.0, "r²SCAN": 20.1}, "relaxation_volume_with_the_Fermi_level_at_the_conduction_band_Å3": {"HSE06": 19.4, "DD-r²SCAN": 19.6, "r²SCAN": 19.7}, "slopes_of_the_formation_energy": {"meV_per_%_of_biaxial_strain": {"(0 0 1)": {"HSE06": -469, "DD-r²SCAN": -488, "r²SCAN": -473}}, "meV_per_%_of_strain_under_uniaxial_stress": {"[1 0 0], [1 1 0], [0 1 0]": {"HSE06": -186, "DD-r²SCAN": -195, "r²SCAN": -189}}}}], "levels": [{"transition": "(+1/0)", "above_the_valence_band_eV": {"HSE06": 1.44, "DD-r²SCAN": 1.59, "r²SCAN": 1.1}, "growth_of_its_distance_from_the_valence_band_meV_per_GPa": {"HSE06": 9, "DD-r²SCAN": 9, "r²SCAN": 8}, "growth_of_its_distance_from_the_conduction_band_meV_per_GPa": {"HSE06": -7, "DD-r²SCAN": -6, "r²SCAN": -6}}, {"transition": "(0/-1)", "notes": ["These charges' lowest forms are different centres, on unlike sites. So this level and its shifts hold only if the defect can move from one to the other."], "above_the_valence_band_eV": {"HSE06": 1.88, "DD-r²SCAN": 2.04, "r²SCAN": 1.53}, "growth_of_its_distance_from_the_valence_band_meV_per_GPa": {"HSE06": 9, "DD-r²SCAN": 10, "r²SCAN": 9}, "growth_of_its_distance_from_the_conduction_band_meV_per_GPa": {"HSE06": -7, "DD-r²SCAN": -7, "r²SCAN": -7}}], "agreement_of_the_methods": "Each of the defect's volumes and slopes has 3 methods. Of the 17 that aren't close to zero, they agree on every sign, and their range is a median 5% of the largest size. They agree on the order of the charges' volumes.", "series_in_HSE06": {"hydrostatic_pressure": {"volume_change_%": [-1.5, 0.0, 1.5], "pressure_GPa": [3.6, 0.0, -3.38], "band_gap_eV": [3.154, 3.146, 3.137], "charge_+1": {"change_in_formation_energy_meV": [368, 0, -361], "the_same_at_the_conduction_band_meV": [376, 0, -370], "mean_distance_from_Al_to_its_4_nearest_Si_Å": [2.237, 2.247, 2.257]}, "charge_0": {"change_in_formation_energy_meV": [400, 0, -393], "mean_distance_from_Al_to_its_4_nearest_Si_Å": [2.203, 2.212, 2.221]}, "charge_-1": {"change_in_formation_energy_meV": [434, 0, -426], "mean_distance_from_Al_to_its_4_nearest_Si_Å": [2.167, 2.176, 2.184]}, "(+1/0)_above_the_valence_band_eV": [1.469, 1.436, 1.404], "(0/-1)_between_different_centres_above_the_valence_band_eV": [1.916, 1.882, 1.849]}, "biaxial_strain_on_(0 0 1)": {"strain_%": [-2.0, -1.0, 0.0, 1.0, 2.0], "stress_GPa": [-13.71, -6.58, 0.0, 6.06, 11.62], "volume_change_per_unit_strain": 1.8, "band_gap_eV": [2.986, 3.073, 3.146, 3.145, 3.042], "rise_of_the_valence_top_beyond_its_mean_slope_meV": [14, 3, 0, 62, 158], "charge_+1": {"change_in_formation_energy_meV": [722, 366, 0, -313, -601], "the_same_at_the_conduction_band_meV": [563, 293, 0, -314, -705], "mean_distance_from_Al_to_its_4_nearest_Si_Å": [2.224, 2.235, 2.247, 2.259, 2.271]}, "charge_0": {"change_in_formation_energy_meV": [822, 416, 0, -422, -851], "mean_distance_from_Al_to_its_4_nearest_Si_Å": [2.19, 2.201, 2.212, 2.223, 2.235]}, "charge_-1": {"change_in_formation_energy_meV": [923, 466, 0, -530, -1090], "mean_distance_from_Al_to_its_4_nearest_Si_Å": [2.157, 2.166, 2.176, 2.186, 2.196]}, "(+1/0)_above_the_valence_band_eV": [1.536, 1.486, 1.436, 1.327, 1.186], "(0/-1)_between_different_centres_above_the_valence_band_eV": [1.983, 1.933, 1.882, 1.775, 1.644]}, "uniaxial_stress_along_[1 0 0]_unless_another_is_named": {"strain_%": [-1.0, 0.0, 1.0], "stress_GPa": [-5.12, 0.0, 4.87], "volume_change_per_unit_strain": 0.71, "band_gap_eV": [3.04, 3.146, 3.068], "rise_of_the_valence_top_beyond_its_mean_slope_meV": [55, 0, 50], "charge_+1": {"change_in_formation_energy_meV": [194, 0, -103], "the_same_at_the_conduction_band_meV": [88, 0, -181], "mean_distance_from_Al_to_its_4_nearest_Si_Å": [2.242, 2.247, 2.252]}, "charge_0": {"direction": ["[1 1 0]", null, "[1 0 0]"], "change_in_formation_energy_meV": [93, 0, -223], "mean_distance_from_Al_to_its_4_nearest_Si_Å": [2.206, 2.212, 2.216]}, "charge_-1": {"change_in_formation_energy_meV": [128, 0, -238], "mean_distance_from_Al_to_its_4_nearest_Si_Å": [2.172, 2.176, 2.18]}, "(+1/0)_above_the_valence_band_eV": [1.335, 1.436, 1.317], "(0/-1)_between_different_centres_above_the_valence_band_eV": [1.918, 1.882, 1.868]}}, "run_times": ["HSE06 relaxation and search for lower states of the perfect supercell, in the DFT code (400 atoms): 36 s on one H200.", "HSE06 relaxation and search for lower states, in the DFT code, 4 runs (400 atoms): 34 to 92 s each on one H200.", "HSE06 relaxations and searches for lower states under strain of the perfect supercell, in the DFT code, 3 runs (400 atoms): 63 to 113 s each on one H200.", "HSE06 relaxations and searches for lower states under strain, in the DFT code, 3 runs (400 atoms): 206 to 236 s each on one H200.", "HSE06 relaxations and searches for lower states under strain of the perfect supercell, in the DFT code (400 atoms): 61 s on one H100.", "DD-r²SCAN relaxation and search for lower states of the perfect supercell, in the DFT code (400 atoms): 45 s on one H100.", "DD-r²SCAN relaxation and search for lower states, in the DFT code, 3 runs (400 atoms): 47 to 74 s each on one H200.", "r²SCAN relaxation and search for lower states of the perfect supercell, in the DFT code (400 atoms): 122 s on 16 vCPUs (AMD EPYC).", "r²SCAN relaxation and search for lower states, in the DFT code, 3 runs (400 atoms): 156 to 800 s each on 16 vCPUs (AMD EPYC)."]}